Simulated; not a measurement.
{"series": "Adsorption of the chlorosilanes on bare α-Al₂O₃(0001)", "what_changes": "the number of Cl", "about": "These values are gathered from the members' own records, and the series may have further members that aren't given here. A pair of members is compared in the methods that have both. The methods disagree on it if two put it in opposite orders, each by more than any stated margin, and it's otherwise too close to tell if one is within that margin. Signs are counted likewise. A percentage is null where the mean size is within the margin. Agreement between methods doesn't show that they're right.", "quantities": [{"quantity": "adsorption energy, in eV", "methods_and_checks": ["Plane-wave PAW DFT, with one adsorbate in a periodic slab's cell. A learned potential proposed the poses, r²SCAN+rVV10 relaxed the best, and the other functionals took its lowest structure, which they relaxed again on metals and left as it was elsewhere, so another form may be lower in them. Each value is for the lowest structure found in which the adsorbate stays whole, counted from the clean slab and the free adsorbate, and is negative for binding. A member that reacted in every start, or in effect in its lowest structure, is missing. Reactions weren't searched for and no barrier was calculated, so a member with no remark on a lower product may be only metastable too. Members can also differ in their cell, as each one's coverage shows, and unlike surfaces in their slab's thickness and in how fully they're ended."], "members": [{"member": "SiH4", "note": "0.7 per nm²; H partly bonded to the surface's Al at 1.88 Å; the search also met a lower product of a reaction, at -1.11 eV in r²SCAN+rVV10; its class is unchecked against measurements", "r²SCAN+rVV10": -0.54, "rev-vdW-DF2": -0.48, "RPBE-D3": -0.49, "HSE06-D3": -0.64, "ωB97M-V": -0.53}, {"member": "SiH3Cl", "note": "0.7 per nm²; Si bonded to the surface's O at 1.69 Å, with 1 Si–Cl bond much stretched, with 1 Al–O bond of the slab opened; the search also met a lower product of a reaction, at -2.02 eV in r²SCAN+rVV10; its class is unchecked against measurements; its own record has a doubt", "r²SCAN+rVV10": -1.66, "rev-vdW-DF2": -1.49, "RPBE-D3": -1.46, "HSE06-D3": -1.75, "ωB97M-V": -1.59}, {"member": "SiH2Cl2", "note": "0.7 per nm²; Si bonded to the surface's O at 1.70 Å; the search also met a lower product of a reaction, at -3.14 eV in r²SCAN+rVV10; its class is unchecked against measurements", "r²SCAN+rVV10": -1.19, "rev-vdW-DF2": -1.02, "RPBE-D3": -1.08, "HSE06-D3": -1.3, "ωB97M-V": -1.09}, {"member": "SiHCl3", "note": "0.7 per nm²; Si bonded to the surface's O at 1.67 Å, with 1 Al–O bond of the slab opened; the search also met a lower product of a reaction, at -2.11 eV in r²SCAN+rVV10; its class is unchecked against measurements", "r²SCAN+rVV10": -1.39, "rev-vdW-DF2": -1.23, "RPBE-D3": -1.25, "HSE06-D3": -1.55, "ωB97M-V": -1.33}, {"member": "SiCl4", "note": "0.7 per nm²; Cl bonded to the surface's Al at 2.48 Å; the search also met a lower product of a reaction, at -2.23 eV in r²SCAN+rVV10; its class is unchecked against measurements", "r²SCAN+rVV10": -0.71, "rev-vdW-DF2": -0.61, "RPBE-D3": -0.64, "HSE06-D3": -0.9, "ωB97M-V": -0.74}], "agreement": {"margin": 0.05, "all methods": {"on_each_member's_sign": {"agree": 5, "disagree": 0}, "on_each_pair's_order": {"agree": 10, "disagree": 0}}, "rev-vdW-DF2 against r²SCAN+rVV10": {"on_each_member's_sign": {"agree": 5, "disagree": 0}, "on_each_pair's_order": {"agree": 10, "disagree": 0}, "mean_difference": 0.132, "mean_absolute_difference_as_percent_of_the_mean_size": 12.0, "mean_absolute_difference_in_changes_between_members_as_percent_of_their_mean_size": 9.9}, "RPBE-D3 against r²SCAN+rVV10": {"on_each_member's_sign": {"agree": 5, "disagree": 0}, "on_each_pair's_order": {"agree": 10, "disagree": 0}, "mean_difference": 0.114, "mean_absolute_difference_as_percent_of_the_mean_size": 10.4, "mean_absolute_difference_in_changes_between_members_as_percent_of_their_mean_size": 12.7}, "HSE06-D3 against r²SCAN+rVV10": {"on_each_member's_sign": {"agree": 5, "disagree": 0}, "on_each_pair's_order": {"agree": 10, "disagree": 0}, "mean_difference": -0.13, "mean_absolute_difference_as_percent_of_the_mean_size": 11.8, "mean_absolute_difference_in_changes_between_members_as_percent_of_their_mean_size": 8.9}, "ωB97M-V against r²SCAN+rVV10": {"on_each_member's_sign": {"agree": 5, "disagree": 0}, "on_each_pair's_order": {"agree": 10, "disagree": 0}, "mean_difference": 0.042, "mean_absolute_difference_as_percent_of_the_mean_size": 4.9, "mean_absolute_difference_in_changes_between_members_as_percent_of_their_mean_size": 11.0}}}]}